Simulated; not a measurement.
{"material": "Fm-3m LaMg₃(111) on P-3m1 Pd₃P₂S₈(0001)", "family": "metals on semiconductors and insulators", "design": {"substrate": "Pd3P2S8", "film": "LaMg3", "fit": 1}, "method": "One abrupt interface between two stoichiometric slabs in vacuum, at 0 K, with the film strained to the substrate. Indices are on the axes of each space group's standard setting. Each crystal was relaxed beforehand in r²SCAN+rVV10 in VASP. The learned potential PET-MAD ranked its faces and endings, and with D3 chose the arrangement, and but for magnetic metals and some other magnets set the film's thinning and inner displacements and each slab's far face, which DFT holds as they are. r²SCAN+rVV10 in our DFT code (PAW, 480 eV, dipole correction) relaxed up to 6 Å on each side of the interface, and the same atoms of each slab alone, for up to three pairs of endings. The values are those of the pair with the highest work of separation less the cost of its two cuts, which is the potential's less what the bare slabs gain in DFT. Band edges are those of the unstrained bulk crystals in HSE06, plus any spin–orbit shift from r²SCAN in VASP, lined up by the atoms' potentials in each slab's middle, and followed to the interface along any field there.", "check_against_measurements": {"summary": "The barriers were compared with published measurements on 249 pairs, whatever face was measured and with a pair's two barriers related by its measured gap, and were 0.45 eV off for electrons and 0.53 for holes (root mean square), with the largest misses on wide gaps. Their differences between two substrates under one metal beat predicting none, though for electrons only narrowly without the gaps of over 5 eV, but those between two metals on one substrate didn't: they were 0.44 eV off against 0.38, though 70% of those measured at 0.2 eV or more had the right sign. The works were compared with those of 62 pairs, mostly from liquid drops on ceramics or glass and then raised by 28% (the median by which the solid metals' calculated surface energies exceed their liquids' measured surface tensions), and were 0.76 J/m² too high on average, most of all on nitrides, SiC and diamond, and their differences were worse than predicting none (1.04 against 0.54 J/m²). The dipole is unchecked. Where two metals' barriers were calculated to differ by 0.65 eV or more, the measured difference was typically a third of that, so a ranking of metals is the calculation's, and may not hold in real contacts. The 25 electron barriers that were calculated at 0.6 eV or less, with 1.5 eV or more for holes, were 0.5 eV too low on average. About a fifth of the library was added after this comparison: most of its magnets, ordered alloys and semimetals, every crystal of over 24 atoms, and those with Pr, Nd or a noble gas. Eleven electron barriers with those metals, seven of them Cr's, were then 0.77 eV off, or 0.43 without Cr on BN, which was 2.2 eV too low. Three more were stopped unfinished.", "properties": {"electron barrier": {"bar": "missed, with an error in a change of substrate of 0.63 eV, against a bar of 0.40 and 1.31 for predicting no change", "least_change_taken_as_resolved": "0.65 eV"}, "hole barrier": {"bar": "missed, with an error in a change of substrate of 0.80 eV, against a bar of 0.40 and 1.71 for predicting no change", "least_change_taken_as_resolved": "0.8 eV"}}, "failed": {"a barrier's change between two metals on one substrate": "an error of 0.44 eV, against a bar of 0.40 and 0.38 for predicting no change", "work of separation": "an error in a change of 1.04 J/m², against a bar of 0.45 and 0.54 for predicting no change"}}, "known_limit": "Against measurements of liquid metals on crystals with a gap, this method's works of separation did worse than predicting no change. They are those of ideal, clean faces, and can be many times the measured ones, above all on diamond, SiC and nitrides.", "warnings": ["Nothing tests how far the two crystals would react in time, or whether this interface could be grown. Other faces, endings or oxygen contents can give very different values."], "substrate": {"formula": "Pd3P2S8", "space_group": "P-3m1", "lattice_lengths_A": [6.863, 6.863, 7.261], "face": "(0001)", "cells_in_the_ending": 1, "outer_planes_before_relaxing": "S, P at 1.9 Å, S₃ at 3.0 Å", "on_the_relaxed_bare_face": "each element's outermost atom lies at a depth of 0.0 Å for S, 1.9 Å for P and 4.3 Å for Pd", "hse06_gap_eV": 2.52, "r2scan_rvv10_gap_without_spin_orbit_coupling_eV": 1.69, "spin_orbit_coupling_included": true, "bare_ionisation_energy_eV": 7.01, "bare_electron_affinity_eV": 4.49}, "film": {"formula": "LaMg3", "space_group": "Fm-3m", "lattice_lengths_A": [7.47, 7.47, 7.47], "face": "(111)", "cells_in_the_ending": 1, "outer_planes_before_relaxing": "Mg, Mg at 1.1 Å, Mg at 2.2 Å", "on_the_relaxed_bare_face": "each element's outermost atom lies at a depth of 0.0 Å for Mg and 3.1 Å for La", "note": "The lattice lengths are the unstrained crystal's, and the bare levels the strained film's.", "bare_work_function_eV": 2.87}, "fit": "7 cells of LaMg₃(111) on 4 of Pd₃P₂S₈(0001), with [3-1-2] along [11-20], in 163.2 Å² and 240 atoms; the film is strained by −1.8% and −1.8% in the plane and +1.3% along its normal", "values": {"electron_barrier_eV": 0.5, "hole_barrier_eV": 2.02, "work_of_separation_J_per_m2": 0.43, "shortest_distance_across_A": 2.4, "interface_dipole_eV": -2.12}, "standard_errors": {}, "definitions": {"electron_barrier_eV": "The substrate's conduction edge less the Fermi level.", "hole_barrier_eV": "The Fermi level less the substrate's valence edge.", "work_of_separation_J_per_m2": "The energy to part the interface into two relaxed slabs, with the film still strained.", "shortest_distance_across_A": "The shortest distance between an atom of the substrate and one of the film.", "interface_dipole_eV": "How far joining raises the film's levels against the substrate's, from where a common vacuum level puts them."}, "search": ["the learned potential PET-MAD, with D3's dispersion, relaxed 48 placings of 3 pairs of endings, and has a work of separation of 0.62 J/m² for this one", "Pd₃P₂S₈ ends, before relaxing and in one cell of its face, in S, P at 1.9 Å, S₃ at 3.0 Å", "LaMg₃ ends, before relaxing and in one cell of its face, in Mg, Mg at 1.1 Å, Mg at 2.2 Å"], "other_endings": [], "bonding": "shortest distance across 2.40 Å (Mg–S, the film's atom first); contacts within 1.17 times their covalent radii and 0.7 Å of both atoms' shortest: Mg–S 4.3 per nm² at 2.40–2.85 Å", "structure": {"cell_A": [[13.726, 0.0, 0.0], [-6.863, 11.887, 0.0], [0.0, 0.0, 50.4]], "symbols": "S P S S S Pd Pd Pd S S S P S S P S S S Pd Pd Pd S S S P S S P S S S Pd Pd Pd S S S P S S P S S S Pd Pd Pd S S S P S S P S S S Pd Pd Pd S S S P S S P S S S Pd Pd Pd S S S P S S P S S S Pd Pd Pd S S S P S S P S S S Pd Pd Pd S S S P S S P S S S Pd Pd Pd S S S P S S P S S S Pd Pd Pd S S S P S S P S S S Pd Pd Pd S S S P S S P S S S Pd Pd Pd S S S P S La Mg Mg Mg La Mg Mg Mg La Mg Mg Mg La Mg Mg Mg La Mg Mg Mg La Mg Mg Mg La Mg Mg Mg La Mg Mg Mg La Mg Mg Mg La Mg Mg Mg La Mg Mg Mg La Mg Mg Mg La Mg Mg Mg La Mg Mg Mg La Mg Mg Mg La Mg Mg Mg La Mg Mg Mg La Mg Mg Mg La Mg Mg Mg La Mg Mg Mg La Mg Mg Mg", "substrate_atoms": 156, "positions_from_the_learned_potential_A": [[3.43, 1.98, 6.95], [3.43, 1.99, 8.85], [3.43, 3.82, 9.92], [1.84, 1.07, 9.92], [5.02, 1.07, 9.92], [5.15, 2.98, 11.27], [1.71, 2.98, 11.27], [-0.0, 5.94, 11.27], [0.0, 2.13, 12.62], [1.58, 4.88, 12.62], [-1.59, 4.88, 12.63], [-0.0, 3.96, 13.69], [3.43, 1.98, 14.21], [-0.0, 3.96, 15.59], [3.43, 1.98, 16.11], [3.43, 3.81, 17.17], [1.85, 1.07, 17.17], [5.02, 1.07, 17.17], [5.15, 2.97, 18.53], [1.72, 2.97, 18.53], [-0.0, 5.94, 18.53], [-0.0, 2.13, 19.89], [1.59, 4.88, 19.89], [-1.59, 4.88, 19.89], [-0.0, 3.96, 20.95], [3.43, 1.98, 21.47], [-0.0, 3.96, 22.85], [3.43, 1.98, 23.38], [3.43, 3.8, 24.48], [1.87, 1.06, 24.52], [4.99, 1.06, 24.52], [5.11, 2.96, 25.85], [1.75, 2.97, 25.86], [0.01, 5.98, 25.8], [0.01, 2.13, 27.3], [1.64, 4.95, 27.19], [-1.62, 4.93, 27.2], [0.01, 4.05, 28.1], [0.02, 4.22, 30.14], [-0.0, 7.92, 6.95], [0.0, 7.93, 8.85], [0.0, 9.76, 9.92], [-1.59, 7.01, 9.92], [1.59, 7.01, 9.92], [1.72, 8.92, 11.27], [-1.72, 8.92, 11.27], [3.43, 0.0, 11.27], [-3.43, 8.07, 12.62], [-1.85, 10.82, 12.62], [-5.02, 10.82, 12.63], [-3.43, 9.91, 13.69], [-0.0, 7.92, 14.21], [-3.43, 9.91, 15.59], [-0.0, 7.92, 16.11], [-0.0, 9.76, 17.17], [-1.59, 7.01, 17.17], [1.59, 7.01, 17.17], [1.72, 8.92, 18.53], [-1.72, 8.92, 18.53], [-3.43, 11.89, 18.53], [-3.43, 8.07, 19.89], [-1.85, 10.82, 19.89], [-5.02, 10.82, 19.89], [-3.43, 9.91, 20.95], [-0.0, 7.92, 21.47], [-3.43, 9.91, 22.85], [-0.0, 7.92, 23.38], [0.05, 9.76, 24.45], [-1.57, 6.98, 24.41], [1.6, 7.03, 24.48], [1.7, 8.91, 25.84], [-1.68, 8.87, 25.74], [-3.43, 11.86, 25.87], [-3.43, 7.9, 26.92], [-1.84, 10.73, 27.24], [-5.04, 10.73, 27.24], [-3.44, 9.64, 28.02], [-3.48, 9.02, 29.92], [10.29, 1.98, 6.95], [10.3, 1.99, 8.85], [10.3, 3.82, 9.92], [8.71, 1.07, 9.92], [11.88, 1.07, 9.92], [-1.71, 2.98, 11.27], [8.57, 2.98, 11.27], [6.86, 5.94, 11.27], [6.86, 2.13, 12.62], [8.45, 4.88, 12.62], [5.28, 4.88, 12.63], [6.86, 3.96, 13.69], [10.29, 1.98, 14.21], [6.86, 3.96, 15.59], [10.29, 1.98, 16.11], [10.29, 3.81, 17.17], [8.71, 1.07, 17.17], [11.88, 1.07, 17.17], [12.01, 2.97, 18.53], [8.58, 2.97, 18.53], [6.86, 5.94, 18.53], [6.86, 2.13, 19.89], [8.45, 4.88, 19.89], [5.28, 4.88, 19.89], [6.86, 3.96, 20.95], [10.29, 1.98, 21.47], [6.86, 3.96, 22.85], [10.29, 1.98, 23.38], [10.31, 3.8, 24.5], [8.7, 1.09, 24.48], [11.88, 1.08, 24.49], [12.0, 2.97, 25.86], [8.6, 2.97, 25.85], [6.86, 5.98, 25.81], [6.86, 2.12, 27.26], [8.5, 4.93, 27.2], [5.23, 4.93, 27.2], [6.86, 4.03, 28.09], [6.88, 4.19, 30.14], [6.86, 7.92, 6.95], [6.86, 7.93, 8.85], [6.87, 9.76, 9.92], [5.27, 7.01, 9.92], [8.45, 7.01, 9.92], [-5.15, 8.92, 11.27], [5.14, 8.92, 11.27], [10.29, 0.0, 11.27], [3.43, 8.07, 12.62], [5.02, 10.82, 12.62], [1.84, 10.82, 12.63], [3.43, 9.91, 13.69], [6.86, 7.92, 14.21], [3.43, 9.91, 15.59], [6.86, 7.92, 16.11], [6.86, 9.76, 17.17], [5.28, 7.01, 17.17], [8.45, 7.01, 17.17], [-5.15, 8.92, 18.53], [5.15, 8.92, 18.53], [10.29, 0.0, 18.53], [3.43, 8.07, 19.89], [5.02, 10.82, 19.89], [1.85, 10.82, 19.89], [3.43, 9.91, 20.95], [6.86, 7.92, 21.47], [3.43, 9.91, 22.85], [6.86, 7.92, 23.38], [6.81, 9.75, 24.45], [5.27, 7.02, 24.48], [8.43, 6.98, 24.41], [8.53, 8.87, 25.75], [5.14, 8.91, 25.84], [10.28, 0.05, 25.83], [3.42, 8.07, 27.29], [5.05, 10.86, 27.2], [1.78, 10.88, 27.19], [3.4, 9.98, 28.1], [3.37, 10.18, 30.14], [7.32, 3.06, 43.45], [5.36, 0.8, 42.18], [8.31, 0.23, 41.25], [7.33, 3.07, 40.23], [5.37, 0.81, 39.03], [8.31, 0.24, 37.95], [7.33, 3.07, 36.9], [5.38, 0.82, 35.9], [8.3, 0.21, 34.67], [7.35, 3.07, 33.28], [5.42, 0.84, 32.82], [8.58, 0.04, 31.49], [2.42, 1.37, 43.45], [7.32, 10.99, 42.18], [-3.46, 10.42, 41.25], [2.43, 1.37, 40.23], [7.33, 11.0, 39.03], [-3.45, 10.43, 37.95], [2.43, 1.37, 36.9], [7.32, 11.0, 35.9], [-3.46, 10.43, 34.73], [2.44, 1.37, 33.11], [7.31, 11.03, 32.82], [-3.46, 10.72, 31.6], [-0.52, 9.86, 43.45], [-2.48, 7.59, 42.18], [0.46, 7.03, 41.25], [-0.51, 9.86, 40.23], [-2.48, 7.6, 39.03], [0.47, 7.03, 37.95], [-0.51, 9.86, 36.9], [-2.45, 7.6, 35.9], [0.45, 7.04, 34.61], [-0.54, 9.88, 33.04], [-2.47, 7.58, 32.75], [0.39, 6.64, 31.44], [4.38, 11.56, 43.45], [2.42, 9.29, 42.18], [5.37, 8.73, 41.25], [4.39, 11.56, 40.23], [2.43, 9.3, 39.03], [5.37, 8.73, 37.95], [4.39, 11.56, 36.9], [2.44, 9.28, 35.91], [5.4, 8.71, 34.67], [4.4, 11.55, 33.25], [2.38, 9.22, 32.84], [5.2, 8.94, 31.52], [8.3, 8.16, 43.45], [6.34, 5.9, 42.18], [9.29, 5.33, 41.25], [8.31, 8.17, 40.23], [6.35, 5.9, 39.03], [9.29, 5.33, 37.95], [8.31, 8.17, 36.9], [6.36, 5.89, 35.92], [9.3, 5.4, 34.64], [8.32, 8.21, 32.96], [6.34, 5.96, 32.87], [9.01, 5.14, 31.47], [-1.5, 4.76, 43.45], [10.27, 2.5, 42.18], [-0.52, 1.93, 41.25], [-1.49, 4.77, 40.23], [10.27, 2.5, 39.03], [-0.51, 1.94, 37.95], [-1.49, 4.77, 36.9], [10.25, 2.52, 35.88], [-0.5, 1.95, 34.71], [-1.52, 4.73, 33.16], [10.27, 2.47, 32.82], [-0.49, 2.1, 31.54], [3.4, 6.46, 43.45], [1.44, 4.2, 42.18], [4.39, 3.63, 41.25], [3.41, 6.47, 40.23], [1.45, 4.2, 39.03], [4.39, 3.64, 37.95], [3.41, 6.47, 36.9], [1.45, 4.24, 35.92], [4.37, 3.65, 34.68], [3.41, 6.45, 33.02], [1.51, 4.16, 32.86], [4.7, 3.65, 31.51]], "relaxed_positions_A": [[3.43, 1.98, 6.95], [3.43, 1.99, 8.85], [3.43, 3.82, 9.92], [1.84, 1.07, 9.92], [5.02, 1.07, 9.92], [5.15, 2.98, 11.27], [1.71, 2.98, 11.27], [-0.0, 5.94, 11.27], [0.0, 2.13, 12.62], [1.58, 4.88, 12.62], [-1.59, 4.88, 12.63], [0.0, 3.96, 13.69], [3.43, 1.98, 14.21], [0.0, 3.96, 15.59], [3.43, 1.98, 16.11], [3.43, 3.81, 17.17], [1.85, 1.07, 17.17], [5.02, 1.07, 17.17], [5.15, 2.97, 18.53], [1.72, 2.97, 18.53], [0.0, 5.94, 18.53], [0.0, 2.13, 19.89], [1.59, 4.88, 19.89], [-1.59, 4.88, 19.89], [0.0, 3.96, 20.95], [3.43, 1.98, 21.47], [0.0, 3.96, 22.85], [3.43, 1.98, 23.38], [3.44, 3.81, 24.45], [1.87, 1.05, 24.49], [5.0, 1.05, 24.49], [5.11, 2.96, 25.85], [1.76, 2.96, 25.86], [0.0, 5.98, 25.81], [0.01, 2.14, 27.33], [1.63, 4.94, 27.21], [-1.61, 4.92, 27.22], [0.02, 4.05, 28.16], [0.03, 4.23, 30.19], [-0.0, 7.92, 6.95], [0.0, 7.93, 8.85], [0.0, 9.76, 9.92], [-1.59, 7.01, 9.92], [1.59, 7.01, 9.92], [1.72, 8.92, 11.27], [-1.72, 8.92, 11.27], [3.43, 0.0, 11.27], [-3.43, 8.07, 12.62], [-1.85, 10.82, 12.62], [-5.02, 10.82, 12.63], [-3.43, 9.91, 13.69], [0.0, 7.92, 14.21], [-3.43, 9.91, 15.59], [0.0, 7.92, 16.11], [0.0, 9.76, 17.17], [-1.59, 7.01, 17.17], [1.59, 7.01, 17.17], [1.72, 8.92, 18.53], [-1.72, 8.92, 18.53], [-3.43, 11.89, 18.53], [-3.43, 8.07, 19.89], [-1.85, 10.82, 19.89], [-5.02, 10.82, 19.89], [-3.43, 9.91, 20.95], [0.0, 7.92, 21.47], [-3.43, 9.91, 22.85], [0.0, 7.92, 23.38], [0.04, 9.76, 24.42], [-1.58, 6.98, 24.39], [1.6, 7.02, 24.45], [1.7, 8.91, 25.84], [-1.68, 8.88, 25.75], [-3.44, 11.85, 25.87], [-3.44, 7.9, 26.93], [-1.85, 10.72, 27.28], [-5.04, 10.73, 27.25], [-3.46, 9.63, 28.06], [-3.55, 9.0, 29.94], [10.29, 1.98, 6.95], [10.3, 1.99, 8.85], [10.3, 3.82, 9.92], [8.71, 1.07, 9.92], [11.88, 1.07, 9.92], [-1.71, 2.98, 11.27], [8.57, 2.98, 11.27], [6.86, 5.94, 11.27], [6.86, 2.13, 12.62], [8.45, 4.88, 12.62], [5.28, 4.88, 12.63], [6.86, 3.96, 13.69], [10.29, 1.98, 14.21], [6.86, 3.96, 15.59], [10.29, 1.98, 16.11], [10.29, 3.81, 17.17], [8.71, 1.07, 17.17], [11.88, 1.07, 17.17], [12.01, 2.97, 18.53], [8.58, 2.97, 18.53], [6.86, 5.94, 18.53], [6.86, 2.13, 19.89], [8.45, 4.88, 19.89], [5.28, 4.88, 19.89], [6.86, 3.96, 20.95], [10.29, 1.98, 21.47], [6.86, 3.96, 22.85], [10.29, 1.98, 23.38], [10.3, 3.8, 24.47], [8.7, 1.08, 24.45], [11.88, 1.08, 24.46], [11.99, 2.96, 25.86], [8.6, 2.96, 25.85], [6.86, 5.98, 25.82], [6.85, 2.13, 27.29], [8.49, 4.91, 27.24], [5.23, 4.91, 27.22], [6.85, 4.03, 28.16], [6.86, 4.22, 30.19], [6.86, 7.92, 6.95], [6.86, 7.93, 8.85], [6.87, 9.76, 9.92], [5.27, 7.01, 9.92], [8.45, 7.01, 9.92], [-5.15, 8.92, 11.27], [5.14, 8.92, 11.27], [10.29, 0.0, 11.27], [3.43, 8.07, 12.62], [5.02, 10.82, 12.62], [1.84, 10.82, 12.63], [3.43, 9.91, 13.69], [6.86, 7.92, 14.21], [3.43, 9.91, 15.59], [6.86, 7.92, 16.11], [6.86, 9.76, 17.17], [5.28, 7.01, 17.17], [8.45, 7.01, 17.17], [-5.15, 8.92, 18.53], [5.15, 8.92, 18.53], [10.29, 0.0, 18.53], [3.43, 8.07, 19.89], [5.02, 10.82, 19.89], [1.85, 10.82, 19.89], [3.43, 9.91, 20.95], [6.86, 7.92, 21.47], [3.43, 9.91, 22.85], [6.86, 7.92, 23.38], [6.81, 9.76, 24.42], [5.27, 7.03, 24.46], [8.44, 6.98, 24.38], [8.53, 8.87, 25.74], [5.15, 8.92, 25.84], [10.29, 0.06, 25.83], [3.43, 8.09, 27.32], [5.05, 10.87, 27.22], [1.79, 10.88, 27.22], [3.41, 9.99, 28.16], [3.39, 10.18, 30.2], [7.32, 3.07, 43.48], [5.36, 0.8, 42.22], [8.31, 0.24, 41.29], [7.33, 3.07, 40.27], [5.37, 0.81, 39.06], [8.31, 0.24, 37.98], [7.33, 3.07, 36.93], [5.38, 0.82, 35.9], [8.32, 0.19, 34.67], [7.36, 3.07, 33.27], [5.43, 0.83, 32.83], [8.51, 0.1, 31.51], [2.42, 1.37, 43.48], [7.33, 10.99, 42.22], [-3.46, 10.42, 41.29], [2.43, 1.37, 40.27], [7.33, 11.0, 39.06], [-3.45, 10.43, 37.98], [2.43, 1.37, 36.93], [7.32, 11.01, 35.91], [-3.45, 10.4, 34.74], [2.46, 1.37, 33.15], [7.33, 11.04, 32.83], [-3.44, 10.7, 31.64], [-0.52, 9.86, 43.48], [-2.48, 7.6, 42.22], [0.47, 7.03, 41.29], [-0.51, 9.86, 40.27], [-2.47, 7.6, 39.06], [0.47, 7.03, 37.98], [-0.51, 9.86, 36.93], [-2.45, 7.58, 35.91], [0.46, 7.02, 34.62], [-0.53, 9.87, 33.07], [-2.48, 7.61, 32.78], [0.4, 6.75, 31.49], [4.38, 11.56, 43.48], [2.42, 9.29, 42.22], [5.37, 8.73, 41.29], [4.39, 11.56, 40.27], [2.43, 9.3, 39.06], [5.37, 8.73, 37.98], [4.39, 11.56, 36.93], [2.44, 9.27, 35.92], [5.38, 8.72, 34.66], [4.4, 11.57, 33.22], [2.41, 9.25, 32.82], [5.26, 8.9, 31.52], [8.3, 8.16, 43.48], [6.35, 5.9, 42.22], [9.29, 5.33, 41.29], [8.31, 8.17, 40.27], [6.35, 5.9, 39.06], [9.29, 5.34, 37.98], [8.32, 8.17, 36.93], [6.36, 5.9, 35.92], [9.28, 5.39, 34.64], [8.32, 8.21, 32.99], [6.35, 5.94, 32.85], [9.08, 5.17, 31.48], [-1.5, 4.76, 43.48], [10.27, 2.5, 42.22], [-0.51, 1.93, 41.29], [-1.49, 4.77, 40.27], [10.27, 2.51, 39.06], [-0.51, 1.94, 37.98], [-1.49, 4.77, 36.93], [10.26, 2.52, 35.88], [-0.49, 1.97, 34.7], [-1.52, 4.74, 33.12], [10.28, 2.48, 32.82], [-0.5, 2.05, 31.52], [3.4, 6.46, 43.48], [1.44, 4.2, 42.22], [4.39, 3.63, 41.29], [3.41, 6.47, 40.27], [1.45, 4.2, 39.06], [4.39, 3.64, 37.98], [3.41, 6.47, 36.93], [1.46, 4.23, 35.93], [4.4, 3.66, 34.68], [3.42, 6.45, 33.02], [1.5, 4.17, 32.84], [4.65, 3.63, 31.52]], "largest_force_eV_per_A": 0.019}, "run_times": ["structure search with the learned potential PET-MAD and D3 (240 atoms): 918 s on 16 vCPUs (AMD EPYC).", "r²SCAN+rVV10 potentials and edges of a bulk crystal in our DFT code (13 atoms): 12 s on 16 vCPUs (Intel Xeon).", "HSE06 band edges of a bulk crystal in our DFT code (13 atoms): 12 s on 16 vCPUs (AMD EPYC).", "r²SCAN+rVV10 relaxation of a slab in our DFT code, 3 runs (84 to 240 atoms): 82 to 1,196 s each on 16 vCPUs (AMD EPYC).", "r²SCAN+rVV10 single point of a slab in our DFT code, 2 runs (156 to 240 atoms): 177 to 1,022 s each on 60 vCPUs (AMD EPYC, Intel Xeon).", "r²SCAN+rVV10 single point of a slab in our DFT code (84 atoms): 70 s on 16 vCPUs (AMD EPYC)."]}